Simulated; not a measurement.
{"property": "nucleation of a metal on a surface: a small cluster, flat against heaped", "metal": "Ru", "atoms": 2, "substrate": "Cu(111)", "series": ["Ru clusters on Cu(111), by the number of atoms", "Clusters of 2 atoms on Cu(111), by the metal", "Clusters of 2 Ru atoms, by the substrate"], "slab": "The slab was cut from the bulk crystal, and its lowest 32 atoms are held. Its cell has 64 atoms.", "method": "Plane-wave PAW DFT, with a dipole correction, a 3×3 k-mesh and 0.15 eV of Gaussian smearing, from which the energies are extrapolated to none. r²SCAN+rVV10 (cutoff 450 eV) chose the structures. RPBE (420 eV) and PBEsol (420 eV) relaxed those again wherever they give a value, with no wider search. Each of these has its own lattice constant. In the DFT code each final energy had a search for lower electronic states with collinear spins, which doesn't try every magnetic order. There is no spin–orbit, zero-point or thermal term, and no vibrations were calculated. The free atom is in each method's lowest state, which needn't be the real atom's.", "search": "The learned potentials PET-MAD-S v1.6.0 and PET-OMat-S v1.0.0 (with D3) relaxed 200 random, grown and altered starts, and any that split or came within 4.3 Å of its periodic image was dropped. r²SCAN+rVV10 at 450 eV on a 2×2 k-mesh shifted off Γ began to relax 5 of their low structures, and went on with 4, of which 2 had the full settings. A potential also chose some of the relaxations' steps, but every structure here ends on DFT's own forces (at most 0.06 eV/Å, or 0.08 in the other relaxed methods).", "definitions": "A cluster is heaped if an atom sits on top of others, or stands over 1.2 Å above one and clearly further from the slab, so an upright one counts. Any other is called flat, and can be tilted, puckered or even three-dimensional. Either may be a saddle. One under which a bond of the slab has parted counts apart, as reacted. Reactions, alloying and defects weren't searched for. But for their difference, the energies are of the lower of flat and heaped, and a positive binding is a gain.", "known_errors": "This method missed our own marks against measurements. In r²SCAN+rVV10, dimers' binding on metals had a median error of 47% (0.09 eV; always guessing the measured median gives 34%), too strong in 6 of 14, with the right sign in 10 of 11 changes over 0.1 eV. Lone atoms' binding, nearly all on metals, had a median error of 26% (0.53 eV; always guessing the measured median gives 15%), too strong in 21 of 26, with the right sign in 48 of 62 changes over 0.1 eV. Whether the flat cluster of six is the lower gave the observed wetting in 50 of 59 pairs, and wrongly said 'wets' in 9 and 'does not wet' in 0, while guessing that metals alone are wetted gets 50. No nitride, silica or passivated face was among these. A search of twice the effort from another seed, on 25 random pairs of this sort, ended over 0.1 eV lower for 8 of 129 structures and as much higher for 1 (by at most 1.2 eV, or 11% of that one's binding against free atoms). It found 6 forms that the first hadn't, and missed 3. With a denser mesh (and a metal one layer thicker) or a wider sheet, the binding per atom of 12 clusters of four against free atoms moved by at most 0.09 eV (2%). Heaped less flat moved by at most 0.11 eV (10% of its mean size), but for one case whose new search missed the lowest heap, by 2.0 eV.", "energies_eV": {"binding per atom, against lone adatoms": {"r²SCAN+rVV10": 0.68, "RPBE": 0.83, "PBEsol": 1.05}, "binding of the last atom, against a lone adatom": {"r²SCAN+rVV10": 1.36, "RPBE": 1.67, "PBEsol": 2.09}, "energy per atom over the bulk metal": {"r²SCAN+rVV10": 2.54, "RPBE": 2.41, "PBEsol": 2.85}, "binding per atom, against free atoms": {"r²SCAN+rVV10": 4.13, "RPBE": 3.57, "PBEsol": 4.91}}, "agreement_on_the_sign": {"binding per atom, against lone adatoms": "all 3 methods agree"}, "forms_not_found": {"heaped": "Of the heaped structures that r²SCAN+rVV10 followed, 1 became flat."}, "structures_in_r²SCAN+rVV10": {"surface_cell_ang": [[10.07, 0.0], [5.04, 8.72]], "flat": {"shape": "a line", "raised_atoms": 0, "distances_between_neighbours_ang": [2.3], "each_atom's_nearest_in_the_slab_ang": ["Cu 2.45, Cu 2.48, Cu 2.61", "Cu 2.45, Cu 2.45, Cu 2.74"], "heights_over_the_clean_slab's_highest_atom_but_H_ang": [1.94, 1.94], "largest_move_of_a_slab_atom_but_H_ang": 0.23, "bader_charge_e": 0.02, "atoms'_Hirshfeld_moments_muB": [2.2, 2.1], "moment_of_the_cell_muB": 5.0, "work_function_eV": 4.31, "binding_within_the_cluster_lifted_off_and_frozen_eV": 2.78, "binding_of_that_frozen_cluster_to_the_slab_eV": 5.49, "distance_to_its_periodic_image_ang": 8.0, "atoms_from_its_middle_ang": ["Ru -0.92 0.70 0.00", "Ru 0.92 -0.70 0.00"], "nearest_slab_atoms_ang": ["Cu 1.60 -1.90 -2.01", "Cu -2.30 0.32 -1.98", "Cu 0.35 0.41 -2.12", "Cu -0.96 2.51 -1.88", "Cu -0.92 -1.77 -1.73", "Cu 2.80 0.31 -1.83"]}}, "lone_adatom": {"binding_against_the_free_atom_eV": {"r²SCAN+rVV10": 3.45, "RPBE": 2.73, "PBEsol": 3.87}, "in_r²SCAN+rVV10": {"each_atom's_nearest_in_the_slab_ang": ["Cu 2.43, Cu 2.44, Cu 2.44"], "heights_over_the_clean_slab's_highest_atom_but_H_ang": [1.88], "largest_move_of_a_slab_atom_but_H_ang": 0.07, "bader_charge_e": 0.1, "atoms'_Hirshfeld_moments_muB": [2.6], "moment_of_the_cell_muB": 3.0, "work_function_eV": 4.37}}, "free_atom's_unpaired_electrons": {"r²SCAN+rVV10": 4.0, "RPBE": 4.0, "PBEsol": 4.0}, "bulk_metal_cohesive_energy_eV": {"r²SCAN+rVV10": 6.67, "RPBE": 5.98, "PBEsol": 7.77}, "clean_slab_in_r²SCAN+rVV10": {"work_function_eV": 4.93}, "run_times": ["search for a cluster's structures on the learned potential PET-MAD-S v1.6.0, 2 runs (65 to 66 atoms): 141 to 362 s each on 8 vCPUs (AMD EPYC).", "search for a cluster's structures on the learned potential PET-OMat-S v1.0.0, 2 runs (65 to 66 atoms): 61 to 159 s each on 8 vCPUs (AMD EPYC, Intel Xeon).", "r²SCAN+rVV10 points of a first look at a cluster (first steps chosen on PET-MAD-S v1.6.0, corrected to them), in the DFT code, 4 runs (65 to 66 atoms): 157 to 211 s each on 8 vCPUs (AMD EPYC).", "r²SCAN+rVV10 points of a first look at a cluster (first steps chosen on PET-OMat-S v1.0.0, corrected to them), in the DFT code, 5 runs (65 to 66 atoms): 125 to 227 s each on 8 vCPUs (AMD EPYC).", "r²SCAN+rVV10 points that relax a cluster (first steps chosen on PET-MAD-S v1.6.0, corrected to them), in the DFT code, 2 runs (66 atoms): 758 to 773 s each on 8 vCPUs (AMD EPYC).", "r²SCAN+rVV10 points that relax a cluster, with the search for lower states (first steps chosen on PET-OMat-S v1.0.0, corrected to them), in the DFT code, 3 runs (65 to 66 atoms): 391 to 569 s each on 16 vCPUs (AMD EPYC).", "r²SCAN+rVV10 points that relax a cluster, with the search for lower states (first steps chosen on PET-MAD-S v1.6.0, corrected to them), in the DFT code (66 atoms): 565 s on 16 vCPUs (AMD EPYC).", "RPBE points that relax a cluster, with the search for lower states (first steps chosen on PET-MAD-S v1.6.0, corrected to them), in the DFT code (66 atoms): 309 s on 16 vCPUs (AMD EPYC).", "PBEsol points that relax a cluster, with the search for lower states (first steps chosen on PET-MAD-S v1.6.0, corrected to them), in the DFT code (66 atoms): 244 s on 16 vCPUs (AMD EPYC).", "r²SCAN+rVV10 single points of a cluster lifted off its slab, with the search for lower states, in the DFT code (2 atoms): 77 s on 8 vCPUs (AMD EPYC).", "r²SCAN+rVV10 relaxation of a bulk metal in the DFT code, 2 runs (1 to 2 atoms): 8 to 12 s each on 8 vCPUs (AMD EPYC).", "r²SCAN+rVV10 relaxation of a clean slab (64 atoms): 299 s on 16 vCPUs (AMD EPYC).", "test of whether clusters break a slab's bonds, on the learned potential PET-MAD-S v1.6.0 (68 atoms): 133 s on 4 vCPUs (AMD EPYC).", "test of whether clusters break a slab's bonds, on the learned potential PET-OMat-S v1.0.0 (68 atoms): 82 s on 4 vCPUs (AMD EPYC).", "RPBE relaxation of a bulk metal in the DFT code, 2 runs (1 to 2 atoms): 6 to 8 s each on 8 vCPUs (AMD EPYC).", "RPBE relaxation of a clean slab, 2 runs (64 atoms): 15 to 170 s each on 16 vCPUs (AMD EPYC).", "RPBE points that relax a cluster, with the search for lower states (first steps chosen on PET-OMat-S v1.0.0, corrected to them), in the DFT code (65 atoms): 184 s on 16 vCPUs (AMD EPYC).", "PBEsol relaxation of a bulk metal in the DFT code, 2 runs (1 to 2 atoms): 7 to 8 s each on 8 vCPUs (AMD EPYC).", "PBEsol relaxation of a clean slab, 2 runs (64 atoms): 14 to 159 s each on 16 vCPUs (AMD EPYC).", "PBEsol points that relax a cluster, with the search for lower states (first steps chosen on PET-OMat-S v1.0.0, corrected to them), in the DFT code (65 atoms): 158 s on 16 vCPUs (AMD EPYC).", "r²SCAN+rVV10 single point of a clean slab, with the search for lower states, in the DFT code (64 atoms): 285 s on 16 vCPUs (AMD EPYC).", "r²SCAN+rVV10 states of a free atom in the DFT code (1 atoms): 40 s on 8 vCPUs (AMD EPYC).", "RPBE single point of a clean slab, with the search for lower states, in the DFT code (64 atoms): 152 s on 16 vCPUs (AMD EPYC).", "RPBE states of a free atom in the DFT code (1 atoms): 16 s on 8 vCPUs (AMD EPYC).", "PBEsol single point of a clean slab, with the search for lower states, in the DFT code (64 atoms): 147 s on 16 vCPUs (AMD EPYC).", "PBEsol states of a free atom in the DFT code (1 atoms): 14 s on 8 vCPUs (AMD EPYC)."]}